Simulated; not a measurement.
{"property": "structure and energy of a dislocation's core", "host": "ZnTe", "host_structure": "zinc-blende", "dislocation": "perfect 60° dislocation", "burgers_vector": "1/2⟨110⟩, 4.32 Å long", "line": "⟨110⟩", "glide_plane": "{111}", "form": "another bonding, which relaxed from the start 'glide set, with a 5/7 ring and its core atoms paired along the line' (rings as seen along the line)", "series": "The perfect 60° dislocation by host and by form, and the dislocations of ZnTe.", "cell": "A periodic cell of 288 atoms, 8.6 Å long along the line, has two straight dislocations of opposite sign. Each lies 21 Å from the nearest other, and the cell was strained to cancel its mean stress, except along the line. They were begun undissociated, and the cell is too small for widely split partials. The two cores are chemically unlike, and can carry opposite charges, which shifts each one's electrostatic potential.", "method": "Plane-wave PAW DFT, at 0 K, with no vibrations or spin–orbit coupling. Every run has a cutoff of 330 eV (the middle of its fade, and below the program's default for many elements), with the DFT code's larger frozen core for Te, and Gaussian smearing of 0.01 eV. r²SCAN relaxed the structures, at its own lattice. The values in HSE06 and a dielectric-dependent r²SCAN hybrid (12.7% exact exchange, which is 1/ε∞ in r²SCAN) are single points on those. Each supercell's energy follows the DFT code's search for lower electronic states, magnetic ones included. Forces are under 0.005 eV/Å on a 1×1×2 k-mesh that is shifted by a quarter step. The final energies and bands are on Γ-centred meshes, of 1×1×6 in r²SCAN, and 1×1×4 in HSE06 and the dielectric-dependent r²SCAN hybrid.", "search": "Classical potentials, fitted to other crystals of this sort or to this one, relaxed 9527 starts from elasticity, some after heating. DFT relaxed 4 of their low or well-known forms. The learned potential PET-MAD then relaxed 480 random leaps from the lowest, and DFT relaxed 3 of its other forms. Any that then split widely, glided or reacted with its partner is left out, though it may be lower. Only neutral, stoichiometric cells of this period were tried.", "definition": "Energies are for each Å of one dislocation, as the mean of the two. The excess is over the same atoms in the perfect crystal, and depends on this cell. The core's energy is that less the array's anisotropic elastic energy, such that a lone dipole of width d along x has 2 E_core + 2 K ln(d/b). So it depends on the choice of b as the core's radius. The excess volume is the cell's over the crystal's for the same atoms, at the crystal's length along the line. Forms are compared by the core's energy, with r²SCAN's elastic energies in every method.", "known_errors": "This kind of calculation missed its check against measurements. Only 4 of 11 HSE06 level depths were within a factor of 1.5 (median error 61%), and those of partials in CdTe, ZnSe and GaN, which charge each other in these cells, were 680–850% too deep. r²SCAN matched 9 of 11 imaged forms, no better than guessing, missing AlN's edge and GaN's mixed core. Two spacings in CdTe were 1% and 11% too wide. Energies and bond lengths are unchecked. For the lowest forms of 12 partials and Lomer dislocations, a cell with 1.8 times the atoms changed the core's energy by 0.005 eV/Å (2%) on average, and the array's HSE06 gap by 0.05 eV (5%). Split and metallic cores can change several times as much. In 19 random cases, twice as many leaps from another seed found a lower form twice, by up to 0.015 eV/Å (4%), and once missed the first search's, by 0.07 eV/Å (12%). In 58 tests of r²SCAN, PBEsol and RPBE on small cells, these settings gave forces within 0.5% of those at 600 eV with the default cores.", "excess_energy_eV_per_ang": {"r²SCAN": 0.748, "HSE06": 0.745, "dielectric-dependent r²SCAN hybrid": 0.774}, "in_r²SCAN": {"core_energy_eV_per_ang": 0.319, "elastic_energy_eV_per_ang": 0.429, "prefactor_K_eV_per_ang": 0.302, "excess_volume_ang3_per_ang": 1.6, "crystal": {"lattice_ang": {"a": 6.115}, "stiffness_GPa": {"C11": 72, "C12": 39, "C44": 34}}}, "forms": {"energy_over_r²SCAN's_lowest_form_eV_per_ang": {"Te core: a bonding that the learned potential proposed; Zn core: a bonding that the learned potential proposed, split or spread over 8 Å": {"r²SCAN": 0.0, "HSE06": 0.0, "dielectric-dependent r²SCAN hybrid": 0.0}, "another bonding, which relaxed from the start 'shuffle set, reconstructed'": {"r²SCAN": 0.008, "HSE06": 0.009, "dielectric-dependent r²SCAN hybrid": 0.009}}, "caution": "Some of these results are doubtful; see the notes after them.", "starts_that_gave_no_form_of_their_own": {"shuffle set, with a fivefold column": "The two dislocations glided towards each other."}, "notes_on_the_results": {"caution": ["The forms' two cores ended from 21 to 24 Å apart along x. The elastic term makes up for that only roughly: one 60° core of Si differed by 0.06 eV/Å (18%) between 17 and 21 Å."]}}, "Kohn_Sham_levels": {"about": "In eV above the perfect crystal's valence edge, as the potential at the atoms farthest from the cores places it, and at the mesh's k-points. They include the shifts from the array's strain. Where has_gap is false, bands overlap or are partly filled. bands has up to four filled and four empty ones that reach into the gap (in a magnetic cell each is one spin's), each as its lowest and highest level, its filling, and at its end nearest mid-gap its shares within 2.3 bonds of the Zn core and the Te core (where an even spread gives 0.12).", "r²SCAN": {"crystal's_gap": 1.8, "highest_filled_level": 0.83, "lowest_empty_level": 1.52, "has_gap": true}, "HSE06": {"crystal's_gap": 2.24, "highest_filled_level": 0.9, "lowest_empty_level": 1.94, "has_gap": true, "bands": [[-0.13, 0.06, 1.0, 0.05, 0.3], [-0.05, 0.12, 1.0, 0.04, 0.27], [0.16, 0.25, 1.0, 0.01, 0.48], [0.87, 0.9, 1.0, 0.0, 0.85], [1.94, 2.18, 0.0, 0.77, 0.01], [2.0, 2.35, 0.0, 0.35, 0.09]]}, "dielectric-dependent r²SCAN hybrid": {"crystal's_gap": 2.5, "highest_filled_level": 0.91, "lowest_empty_level": 2.15, "has_gap": true}}, "structure_in_r²SCAN": {"about": "z is along the line, and y normal to {111}. The atoms nearest to a core are given as element, x, y and z in Å from its middle, and Löwdin charge in e (less the cell's mean). Atoms count as bonded within 1.2 times the crystal's bond, and like ones that share no unlike neighbour within 1.22 times their covalent radii's sum and 1.4 bonds (1.5 if both lack a neighbour). A core is named after the element of most of its oddly bonded atoms.", "cell_ang": [[20.32, -21.28, -0.81], [24.57, 21.28, 0.78], [0.0, 0.0, 8.65]], "Zn core": {"period_ang": 8.65, "in_8.65_ang_of_line": {"rings_of_3_4_5_or_7_atoms": {"3": 1, "5": 4, "7": 6}, "atoms_without_their_four_usual_neighbours": {"Zn bonded to 2 Te and 2 Zn": 2, "Zn bonded to 3 Te": 1, "Zn bonded to 3 Te and 2 Zn": 1}}, "shortest_and_longest_bonds_ang": {"Zn–Te": [2.55, 2.88], "Zn–Zn": [2.46, 2.58]}, "least_and_greatest_bond_angle_deg": [58, 151], "least_and_greatest_Voronoi_volume_percent_over_the_crystal's": [-17.7, 15.4], "electron's_potential_energy_around_it_over_the_far_atoms'_eV": -0.17, "atoms": ["Zn 0.89 0.46 7.90 0.89", "Zn -1.20 0.47 0.76 0.79", "Zn -1.36 0.55 6.90 0.79", "Zn 1.64 0.48 3.45 1.00", "Te 1.84 -0.78 5.66 -1.05", "Te 1.99 -0.82 1.25 -1.06", "Te -3.15 -0.79 2.03 -1.06", "Te -1.63 2.92 5.87 -1.09", "Te -1.60 2.94 1.56 -1.09", "Te 1.89 2.89 7.90 -1.08", "Te -3.41 -0.87 6.37 -1.06", "Te 1.86 3.01 3.56 -1.06", "Zn 1.30 -3.46 5.21 1.03", "Zn 1.33 -3.52 0.90 1.03", "Zn 0.76 3.90 5.80 1.06", "Zn 0.78 3.93 1.36 1.06", "Zn -2.74 -3.44 2.51 1.03", "Te -1.31 -4.22 4.78 -1.03", "Te -1.29 -4.23 0.45 -1.03", "Zn -2.77 -3.49 6.86 1.03", "Zn 4.58 0.10 5.54 1.03", "Zn -4.59 0.13 4.11 1.04", "Zn -4.67 0.04 8.54 1.03", "Zn 4.68 0.11 1.16 1.04", "Zn -2.87 3.76 3.72 1.06", "Zn -2.83 3.82 8.05 1.05"]}, "Te core": {"period_ang": 8.65, "in_8.65_ang_of_line": {"rings_of_3_4_5_or_7_atoms": {"5": 2, "7": 2}, "atoms_without_their_four_usual_neighbours": {"Te bonded to 1 Te and 2 Zn": 2, "Te bonded to 3 Zn": 2}}, "shortest_and_longest_bonds_ang": {"Zn–Te": [2.54, 2.85], "Te–Te": [2.89, 2.89]}, "least_and_greatest_bond_angle_deg": [92, 133], "least_and_greatest_Voronoi_volume_percent_over_the_crystal's": [-6.2, 18.5], "electron's_potential_energy_around_it_over_the_far_atoms'_eV": 0.2, "atoms": ["Te 0.99 -0.84 1.34 -0.50", "Te 1.19 -0.90 4.22 -0.57", "Te -1.38 -0.86 7.44 -0.95", "Te -2.12 -0.93 3.14 -1.07", "Zn -2.61 0.15 5.41 1.04", "Zn -2.63 0.11 0.86 1.03", "Te -1.58 2.71 1.24 -1.04", "Te -1.59 2.73 5.56 -1.03", "Zn 3.21 0.04 0.23 1.01", "Zn 3.53 0.09 4.35 1.03", "Zn 1.15 3.46 5.83 1.02", "Zn 1.37 -3.39 0.74 1.05", "Zn 1.14 3.49 1.52 1.02", "Te 2.57 2.64 8.12 -1.03", "Zn 1.42 -3.44 4.81 1.05", "Te 2.64 2.70 3.78 -1.05", "Zn -2.08 -3.36 7.32 1.05", "Zn -2.24 -3.48 3.01 1.06", "Te -1.01 -4.37 5.12 -1.06", "Te -1.03 -4.39 0.84 -1.07", "Zn -2.81 3.66 3.38 1.03", "Zn -2.80 3.67 7.72 1.03", "Te 4.57 -0.71 6.69 -1.03", "Te 2.53 -4.18 7.10 -1.03", "Te 4.84 -0.75 2.26 -1.05"]}}, "run_times": ["r²SCAN relaxations of a clean dipole's atoms and cell, in the DFT code, 2 runs (288 atoms): 55 to 74 s each on one H100.", "r²SCAN single point of a clean dipole, with a search for lower electronic states, in the DFT code (288 atoms): 35 s on one H200.", "HSE06 single point of a clean dipole, with a search for lower electronic states, in the DFT code (288 atoms): 51 s on one H200.", "dielectric-dependent r²SCAN hybrid single point of a clean dipole, with a search for lower electronic states, in the DFT code (288 atoms): 74 s on one H200.", "r²SCAN relaxations of a clean dipole's atoms and cell, in the DFT code, 4 runs (288 atoms): 37 to 70 s each on one H200.", "a search for other forms of the cores, with the learned potential PET-MAD, 3 runs (288 atoms): 348 to 590 s each on 16 vCPUs (AMD EPYC, Intel Xeon).", "r²SCAN single point of the perfect supercell, with a search for lower electronic states, in the DFT code (288 atoms): 27 s on one H200.", "HSE06 single point of the perfect supercell, with a search for lower electronic states, in the DFT code (288 atoms): 41 s on one H200.", "dielectric-dependent r²SCAN hybrid single point of the perfect supercell, with a search for lower electronic states, in the DFT code (288 atoms): 61 s on one H200."]}